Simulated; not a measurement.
{"material": "Fddd Ag₂SO₄(001) on R-3m Ba₃Nb₂O₈(0001)", "family": "junctions of semiconductors and insulators", "design": {"substrate": "Ba3Nb2O8", "film": "Ag2SO4", "fit": 1}, "method": "One abrupt interface between two stoichiometric slabs in vacuum, at 0 K, with the film strained to the substrate. Indices are on the axes of each space group's standard setting. Each crystal was relaxed beforehand in r²SCAN+rVV10 in VASP. The learned potential PET-MAD ranked its faces and endings, and with D3 chose the arrangement, and but for magnetic metals and some other magnets set the film's thinning and inner displacements and each slab's far face, which DFT holds as they are. r²SCAN+rVV10 in our DFT code (PAW, 480 eV, dipole correction) relaxed up to 6 Å on each side of the interface, and the same atoms of each slab alone, for up to three pairs of endings. The values are those of the pair with the highest work of separation less the cost of its two cuts, which is the potential's less what the bare slabs gain in DFT. Band edges are those of the unstrained bulk crystals in HSE06, plus any spin–orbit shift from r²SCAN in VASP, lined up by the atoms' potentials in each slab's middle, and followed to the interface along any field there.", "check_against_measurements": {"summary": "The valence offsets were compared with published measurements on 103 pairs, whatever face was measured, and the conduction offsets on 40, many of them derived from measured gaps. They were 0.91 and 0.93 eV off (root mean square). Half of the valence offsets were within 0.38 eV, but 19 missed by over 1 eV, and the worst by 3.9 eV. Sorted afterwards, those with a face that is said to be made neutral by a partly filled plane, or with a warning of a field, did no better than predicting no change, and those with a gap of over 6 eV were about 1.2 eV off. The work and the dipole are unchecked. About a fifth of the library was added after this comparison: most of its magnets, ordered alloys and semimetals, every crystal of over 24 atoms, and those with Pr, Nd or a noble gas.", "properties": {"valence offset": {"bar": "missed, with a mean error in a change of 0.92 eV, against a bar of 0.35 and 1.76 for predicting no change", "least_change_taken_as_resolved": "0.95 eV"}, "conduction offset": {"bar": "missed, with a mean error in a change of 0.70 eV, against a bar of 0.35 and 1.42 for predicting no change", "least_change_taken_as_resolved": "0.95 eV"}}}, "known_limit": "Our DFT code often warns that a k-mesh, which is shifted off Γ, lacks the crystal's symmetry. For 107 bulk crystals with that warning, the HSE06 gaps were within 0.1 eV of VASP's. Its effect on the slabs is untested.", "warnings": ["Nothing tests how far the two crystals would react in time, or whether this interface could be grown. Other faces, endings or oxygen contents can give very different values."], "substrate": {"formula": "Ba3Nb2O8", "space_group": "R-3m", "lattice_lengths_A": [6.006, 6.006, 21.349], "face": "(0001)", "cells_in_the_ending": 1, "outer_planes_before_relaxing": "Ba, O₃ at 0.7 Å, Nb at 1.3 Å, O at 2.6 Å", "on_the_relaxed_bare_face": "each element's outermost atom lies at a depth of 0.0 Å for Ba, 0.5 Å for O and 1.2 Å for Nb", "hse06_gap_eV": 6.19, "r2scan_rvv10_gap_without_spin_orbit_coupling_eV": 5.24, "spin_orbit_coupling_included": true, "bare_ionisation_energy_eV": 5.44, "bare_electron_affinity_eV": -0.75}, "film": {"formula": "Ag2SO4", "space_group": "Fddd", "lattice_lengths_A": [5.774, 10.155, 12.617], "face": "(001)", "cells_in_the_ending": 1, "outer_planes_before_relaxing": "O₂, Ag₂S at 0.9 Å, O₂ at 1.7 Å", "on_the_relaxed_bare_face": "each element's outermost atom lies at a depth of 0.0 Å for O, 0.9 Å for Ag and 0.9 Å for S", "note": "The lattice lengths are the unstrained crystal's, and the bare levels the strained film's.", "hse06_gap_eV": 3.16, "r2scan_rvv10_gap_without_spin_orbit_coupling_eV": 1.77, "spin_orbit_coupling_included": true, "bare_ionisation_energy_eV": 7.01, "bare_electron_affinity_eV": 3.85}, "fit": "1 cell of Ag₂SO₄(001) on 1 of Ba₃Nb₂O₈(0001), with [1-10] along [1-210], in 31.2 Å² and 81 atoms; the film is strained by +4.0% and +2.4% in the plane and −3.2% along its normal", "values": {"valence_offset_eV": 1.43, "conduction_offset_eV": -1.59, "work_of_separation_J_per_m2": 0.57, "shortest_distance_across_A": 2.32, "interface_dipole_eV": 3.01, "alignment": "straddling (type I), with the lower conduction edge in Ag₂SO₄ and the higher valence edge in Ag₂SO₄"}, "standard_errors": {}, "definitions": {"valence_offset_eV": "The film's valence edge less the substrate's.", "conduction_offset_eV": "The film's conduction edge less the substrate's.", "work_of_separation_J_per_m2": "The energy to part the interface into two relaxed slabs, with the film still strained.", "shortest_distance_across_A": "The shortest distance between an atom of the substrate and one of the film.", "interface_dipole_eV": "How far joining raises the film's levels against the substrate's, from where a common vacuum level puts them."}, "search": ["the learned potential PET-MAD, with D3's dispersion, relaxed 32 placings, and has a work of separation of 0.53 J/m² for this one", "Ba₃Nb₂O₈ ends, before relaxing and in one cell of its face, in Ba, O₃ at 0.7 Å, Nb at 1.3 Å, O at 2.6 Å", "Ag₂SO₄ ends, before relaxing and in one cell of its face, in O₂, Ag₂S at 0.9 Å, O₂ at 1.7 Å"], "other_endings": [], "bonding": "shortest distance across 2.32 Å (Ag–O, the film's atom first); contacts within 1.17 times their covalent radii and 0.7 Å of both atoms' shortest: Ag–O 3.2 per nm² at 2.32 Å, O–Ba 6.4 per nm² at 2.69–2.71 Å, S–Ba 3.2 per nm² at 3.28 Å", "structure": {"cell_A": [[6.006, 0.0, 0.0], [-3.003, 5.201, 0.0], [0.0, 0.0, 53.76]], "symbols": "Ba O O O Nb O Ba O Nb O O O Ba Ba O O O Nb O Ba O Nb O O O Ba Ba O O O Nb O Ba O Nb O O O Ba O O Ag Ag S O O O O Ag Ag S O O O O Ag Ag S O O O O Ag Ag S O O O O Ag Ag S O O O O Ag Ag S O O", "substrate_atoms": 39, "positions_from_the_learned_potential_A": [[3.0, 5.2, 7.16], [4.67, 2.22, 7.75], [1.75, 2.94, 7.76], [2.59, 0.05, 7.74], [3.0, 1.73, 8.37], [-2.99, 5.19, 9.6], [-0.01, 3.48, 9.81], [3.01, 1.7, 10.22], [0.0, 0.0, 11.44], [1.5, 4.33, 12.06], [-1.5, 4.33, 12.06], [0.0, 1.74, 12.06], [3.0, 1.73, 12.75], [-0.0, 3.47, 14.15], [1.51, 0.87, 14.84], [4.5, 0.87, 14.84], [3.0, 3.46, 14.84], [-3.0, 5.2, 15.47], [-0.0, 3.47, 16.71], [3.0, 1.73, 17.01], [0.0, 0.0, 17.31], [0.0, 3.47, 18.55], [4.5, 2.6, 19.17], [1.51, 2.6, 19.17], [3.0, 0.01, 19.17], [0.0, 0.0, 19.87], [3.0, 1.73, 21.26], [1.51, 4.34, 21.96], [-1.51, 4.34, 21.96], [0.0, 1.73, 21.96], [0.0, 3.47, 22.59], [2.76, 1.47, 23.8], [0.1, 0.19, 24.23], [-0.02, 3.25, 24.41], [3.0, 1.77, 25.63], [1.43, 1.29, 26.47], [4.32, 0.65, 26.25], [3.41, 3.51, 26.07], [-0.01, 3.55, 26.89], [1.67, 3.24, 46.59], [-1.87, 3.55, 46.6], [0.05, 5.01, 45.74], [-0.23, 1.8, 45.75], [2.91, 3.4, 45.78], [3.08, 2.17, 44.92], [2.73, 4.63, 44.93], [-0.34, 4.6, 43.46], [0.13, 2.2, 43.45], [2.75, 1.77, 42.63], [3.02, 5.03, 42.63], [-0.11, 3.4, 42.62], [1.1, 3.61, 41.77], [-1.32, 3.2, 41.77], [0.18, 0.59, 40.38], [2.6, 1.01, 40.38], [4.56, 2.46, 39.57], [1.24, 4.34, 39.57], [1.39, 0.8, 39.54], [-1.37, 4.8, 38.7], [1.15, 2.0, 38.7], [4.16, 2.0, 37.35], [1.63, 4.8, 37.35], [-1.76, 4.34, 36.47], [1.54, 2.46, 36.47], [4.4, 0.8, 36.51], [-0.4, 1.01, 35.66], [3.19, 0.6, 35.66], [1.71, 3.13, 34.21], [-1.91, 3.69, 34.2], [0.09, 5.08, 33.45], [-0.31, 1.74, 33.46], [2.9, 3.41, 33.36], [3.21, 2.23, 32.5], [2.59, 4.59, 32.51], [-0.38, 4.63, 31.16], [0.22, 2.23, 31.17], [2.86, 1.82, 30.23], [3.07, 5.08, 30.28], [-0.06, 3.43, 30.34], [1.15, 3.7, 29.5], [-1.23, 3.15, 29.45]], "relaxed_positions_A": [[3.0, 5.2, 7.16], [4.67, 2.22, 7.75], [1.75, 2.94, 7.76], [2.59, 0.05, 7.74], [3.0, 1.73, 8.37], [-2.99, 5.19, 9.6], [-0.01, 3.48, 9.81], [3.01, 1.7, 10.22], [0.0, 0.0, 11.44], [1.5, 4.33, 12.06], [-1.5, 4.33, 12.06], [0.0, 1.74, 12.06], [3.0, 1.73, 12.75], [0.0, 3.47, 14.15], [1.51, 0.87, 14.84], [4.5, 0.87, 14.84], [3.0, 3.46, 14.84], [-3.0, 5.2, 15.47], [0.0, 3.47, 16.71], [3.0, 1.73, 17.01], [0.0, 0.0, 17.31], [0.0, 3.47, 18.55], [4.5, 2.6, 19.17], [1.51, 2.6, 19.17], [3.0, 0.01, 19.17], [0.0, 0.0, 19.87], [3.0, 1.73, 21.26], [1.51, 4.34, 21.96], [-1.51, 4.34, 21.96], [0.0, 1.73, 21.96], [0.01, 3.47, 22.58], [2.7, 1.27, 24.06], [0.07, 0.22, 24.14], [0.11, 3.16, 24.39], [3.1, 1.81, 25.81], [1.81, 1.36, 27.11], [4.62, 0.92, 26.29], [3.47, 3.6, 25.95], [0.03, 3.62, 26.83], [1.58, 2.99, 46.1], [-1.97, 3.29, 46.11], [-0.05, 4.76, 45.25], [-0.33, 1.55, 45.25], [2.81, 3.14, 45.29], [2.98, 1.92, 44.43], [2.64, 4.38, 44.44], [-0.44, 4.35, 42.97], [0.03, 1.94, 42.96], [2.66, 1.52, 42.14], [2.93, 4.78, 42.14], [-0.2, 3.15, 42.12], [1.0, 3.36, 41.28], [-1.41, 2.95, 41.27], [0.09, 0.34, 39.89], [2.5, 0.76, 39.89], [4.46, 2.21, 39.08], [1.14, 4.08, 39.08], [1.3, 0.55, 39.05], [-1.46, 4.55, 38.2], [1.05, 1.75, 38.21], [4.06, 1.75, 36.86], [1.54, 4.55, 36.85], [-1.85, 4.09, 35.98], [1.45, 2.21, 35.98], [4.3, 0.55, 36.01], [-0.5, 0.76, 35.17], [3.09, 0.35, 35.17], [1.63, 2.92, 33.75], [-2.02, 3.52, 33.67], [0.03, 5.26, 32.95], [-0.41, 1.76, 33.07], [2.75, 3.33, 32.85], [2.99, 2.29, 31.82], [2.37, 4.61, 32.19], [-0.77, 4.56, 30.95], [0.01, 2.22, 30.83], [2.42, 1.71, 29.31], [2.96, 5.15, 29.93], [-0.31, 3.46, 30.08], [0.92, 3.89, 29.35], [-1.39, 3.18, 29.09]], "largest_force_eV_per_A": 0.05}, "run_times": ["structure search with the learned potential PET-MAD and D3 (81 atoms): 246 s on 16 vCPUs (AMD EPYC).", "r²SCAN+rVV10 potentials and edges of a bulk crystal in our DFT code, 2 runs (13 to 14 atoms): 6 to 7 s each on 16 vCPUs (AMD EPYC).", "HSE06 band edges of a bulk crystal in our DFT code, 2 runs (13 to 14 atoms): 11 to 24 s each on 16 vCPUs (AMD EPYC).", "r²SCAN+rVV10 relaxation of a slab in our DFT code, 3 runs (39 to 81 atoms): 72 to 1,258 s each on 16 vCPUs (Intel Xeon).", "r²SCAN+rVV10 single point of a slab in our DFT code, 3 runs (39 to 81 atoms): 31 to 85 s each on 16 vCPUs (Intel Xeon)."]}